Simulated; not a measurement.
{"formula": "Zr5Mn4In", "space_group": "P4/mmm", "property": "Bader charges", "method": {"name": "r²SCAN, with Bader's analysis of the density", "program": "our DFT code", "known_error": "In our tests on over 100 crystals, our DFT code's and VASP's mean charges of an element differed by 0.01 e in the median, and by about 0.3 e at most, in perchlorates, where our DFT code's match a calculation with all the electrons."}, "notes": ["Sites are numbered by element in the order of the structure's list, and are given only where an element's atoms differ by 0.05 e or more.", "A Bader charge is not an oxidation state: in a salt it's usually smaller, and in an alloy it also counts how the atoms share the space.", "Our own script averages the atoms' charges, and gives any maximum of the density on a bond between two like atoms of a non-metal or metalloid to those atoms.", "Electrons between the atoms, as in an electride, count as an atom's unless the density has a maximum there.", "The remaining notes are on the crystal's structure and ground state.", "r²SCAN can give a metal moments that are too large, or that the real one lacks, and can choose the wrong order.", "r²SCAN's large moments on Mn made several metals' volumes over 5% too large in our tests."], "caution": "The crystal's structure or ground state is in some doubt; see the notes after the results.", "structure": {"cell": {"a": 3.102, "c": 20.471}, "sites": [["Zr", "1a", 0, 0, 0], ["Zr", "2g", 0, 0, 0.1945], ["Zr", "2g", 0, 0, 0.3858], ["Mn", "2h", 0.5, 0.5, 0.0953], ["Mn", "2h", 0.5, 0.5, 0.291], ["In", "1d", 0.5, 0.5, 0.5]], "relaxed_in": "r²SCAN", "starting_structure": "a guess, made by putting other elements into a known structure and scaling its cell"}, "values": {"mean_charges_e": {"Zr": 0.8, "Mn": -0.78, "In": -0.88}, "charges_of_unlike_sites_e": {"Zr1": 0.73, "Zr2": 0.79, "Zr3": 0.84, "Mn1": -0.74, "Mn2": -0.82}, "mean_basin_volumes_Å3": {"Zr": 18.1, "Mn": 20.1, "In": 26.2}}, "ground_state": {"method": "r²SCAN", "program": "our DFT code", "energy_above_hull_meV_per_atom": 124, "magnetic_order": "antiferromagnetic"}, "notes_on_the_results": {"notes": ["The remaining notes are on the crystal's structure and ground state.", "The crystal's relaxation moved far from the starting structure."]}, "run_times": {"this_property": ["Our DFT code, r²SCAN single point with Bader charges (10 atoms, 484 k-points, spin-polarised): 44 s on 16 vCPUs (AMD EPYC)."]}}